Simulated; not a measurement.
{"series": "Reactions of Ga(C2H5)3 in the gas: abstraction at C–H", "what_changes": "the other molecule", "about": "These values are gathered from the members' own records, and the series may have further members that aren't given here. A pair of members is compared in the methods that have both. The methods disagree on it if two put it in opposite orders, each by more than any stated margin, and it's otherwise too close to tell if one is within that margin. Signs are counted likewise. A percentage is null where the mean size is within the margin. Agreement between methods doesn't show that they're right.", "quantities": [{"quantity": "the reaction's enthalpy at 298 K, in kJ/mol", "methods_and_checks": ["Single points in def2-TZVPD in PySCF, on ωB97X-D3(BJ) structures (or in a few cases ωB97X-V's) that the learned potential OrbMol-v2 proposed, with harmonic thermal terms. Each is one reaction of free molecules in the gas, which was listed by rule, and the pair may react faster in another way. Against measurements on small molecules, ωB97M-V missed three of our five marks. Its reaction enthalpies are off by 7 kJ/mol on average (8%) in 27 cases with no transition metal, which passed, and by 20 (24%) in 14 with one, which missed. Its 16 rates of abstraction are off threefold on average, which passed. Its 12 other rates are off twentyfold, and their changes between like cases by 106%, which missed. The worst are its only two of transition metals: Ti(NMe2)4 with NH3 is ten million times too slow, for no known reason, and Fe(CO)4 with H2, which changes spin, 20,000 times too fast. Its 20 activation energies are off by 7 kJ/mol (42%), which missed. In that order CCSD(T), which lacks that Ti case, is off by 6%, 16%, elevenfold, eightfold and 21%. Four more cases have no calculated rate. Nearly all the rates are of silanes and germanes, and none is of Mo, W, Ru, Rh or Ir, nor of an exchange between centres, a silylation, an addition to an oxo or a transfer of O."], "members": [{"member": "Ga(C2H5)3 + Br → Ga(C2H4)(C2H5)2 + HBr", "note": "Its own record has doubts.", "ωB97M-V": 14.0, "PW6B95-D3(BJ)": 0.4, "PBE0-D3(BJ)": 1.7, "r²SCAN-D4": -11.0}, {"member": "Ga(C2H5)3 + Br → Ga(CH3CH)(C2H5)2 + HBr", "note": "Its own record has doubts.", "ωB97M-V": 32.9, "PW6B95-D3(BJ)": 25.2, "PBE0-D3(BJ)": 20.2, "r²SCAN-D4": 6.3}, {"member": "Ga(C2H5)3 + CF3 → Ga(C2H4)(C2H5)2 + CHF3", "ωB97M-V": -73.0, "PW6B95-D3(BJ)": -73.6, "PBE0-D3(BJ)": -65.9, "r²SCAN-D4": -66.5}, {"member": "Ga(C2H5)3 + CF3 → Ga(CH3CH)(C2H5)2 + CHF3", "ωB97M-V": -54.0, "PW6B95-D3(BJ)": -48.8, "PBE0-D3(BJ)": -47.4, "r²SCAN-D4": -49.2}, {"member": "Ga(C2H5)3 + CH3 → Ga(C2H4)(C2H5)2 + CH4", "ωB97M-V": -66.6, "PW6B95-D3(BJ)": -77.2, "PBE0-D3(BJ)": -67.1, "r²SCAN-D4": -65.9}, {"member": "Ga(C2H5)3 + CH3 → Ga(CH3CH)(C2H5)2 + CH4", "ωB97M-V": -47.7, "PW6B95-D3(BJ)": -52.5, "PBE0-D3(BJ)": -48.6, "r²SCAN-D4": -48.6}, {"member": "Ga(C2H5)3 + Cl → Ga(C2H4)(C2H5)2 + HCl", "note": "Its own record has doubts.", "ωB97M-V": -59.1, "PW6B95-D3(BJ)": -66.7, "PBE0-D3(BJ)": -63.6, "r²SCAN-D4": -74.1}, {"member": "Ga(C2H5)3 + Cl → Ga(CH3CH)(C2H5)2 + HCl", "note": "Its own record has doubts.", "ωB97M-V": -40.1, "PW6B95-D3(BJ)": -42.0, "PBE0-D3(BJ)": -45.1, "r²SCAN-D4": -56.8}, {"member": "Ga(C2H5)3 + F → Ga(C2H4)(C2H5)2 + HF", "note": "Its own record has doubts.", "ωB97M-V": -188.4, "PW6B95-D3(BJ)": -196.5, "PBE0-D3(BJ)": -189.7, "r²SCAN-D4": -201.3}, {"member": "Ga(C2H5)3 + F → Ga(CH3CH)(C2H5)2 + HF", "note": "Its own record has doubts.", "ωB97M-V": -169.5, "PW6B95-D3(BJ)": -171.7, "PBE0-D3(BJ)": -171.1, "r²SCAN-D4": -184.0}, {"member": "Ga(C2H5)3 + H → Ga(C2H4)(C2H5)2 + H2", "ωB97M-V": -59.0, "PW6B95-D3(BJ)": -69.0, "PBE0-D3(BJ)": -56.0, "r²SCAN-D4": -74.7}, {"member": "Ga(C2H5)3 + H → Ga(CH3CH)(C2H5)2 + H2", "ωB97M-V": -40.1, "PW6B95-D3(BJ)": -44.2, "PBE0-D3(BJ)": -37.5, "r²SCAN-D4": -57.5}, {"member": "Ga(C2H5)3 + NH2 → Ga(C2H4)(C2H5)2 + NH3", "note": "Its own record has doubts.", "ωB97M-V": -75.0, "PW6B95-D3(BJ)": -82.3, "PBE0-D3(BJ)": -75.6, "r²SCAN-D4": -76.1}, {"member": "Ga(C2H5)3 + NH2 → Ga(CH3CH)(C2H5)2 + NH3", "note": "Its own record has doubts.", "ωB97M-V": -56.0, "PW6B95-D3(BJ)": -57.5, "PBE0-D3(BJ)": -57.1, "r²SCAN-D4": -58.8}, {"member": "Ga(C2H5)3 + O → Ga(C2H4)(C2H5)2 + OH (O as a triplet)", "note": "Its own record has doubts.", "ωB97M-V": -57.6, "PW6B95-D3(BJ)": -64.0, "PBE0-D3(BJ)": -63.5, "r²SCAN-D4": -80.9}, {"member": "Ga(C2H5)3 + O → Ga(CH3CH)(C2H5)2 + OH (O as a triplet)", "note": "Its own record has doubts.", "ωB97M-V": -38.7, "PW6B95-D3(BJ)": -39.2, "PBE0-D3(BJ)": -45.0, "r²SCAN-D4": -63.6}, {"member": "Ga(C2H5)3 + OH → Ga(C2H4)(C2H5)2 + H2O", "note": "Its own record has doubts.", "ωB97M-V": -117.5, "PW6B95-D3(BJ)": -124.4, "PBE0-D3(BJ)": -118.8, "r²SCAN-D4": -124.3}, {"member": "Ga(C2H5)3 + OH → Ga(CH3CH)(C2H5)2 + H2O", "ωB97M-V": -98.5, "PW6B95-D3(BJ)": -99.6, "PBE0-D3(BJ)": -100.3, "r²SCAN-D4": -107.1}], "agreement": {"margin": 4.0, "all methods": {"on_each_member's_sign": {"agree": 17, "disagree": 1}, "on_each_pair's_order": {"agree": 119, "disagree": 16, "too_close_to_tell": 18}}, "PW6B95-D3(BJ) against ωB97M-V": {"on_each_member's_sign": {"agree": 17, "disagree": 0, "too_close_to_tell": 1}, "on_each_pair's_order": {"agree": 139, "disagree": 0, "too_close_to_tell": 14}, "mean_difference": -4.98, "mean_absolute_difference_as_percent_of_the_mean_size": 7.8, "mean_absolute_difference_in_changes_between_members_as_percent_of_their_mean_size": 9.2}, "PBE0-D3(BJ) against ωB97M-V": {"on_each_member's_sign": {"agree": 17, "disagree": 0, "too_close_to_tell": 1}, "on_each_pair's_order": {"agree": 131, "disagree": 0, "too_close_to_tell": 22}, "mean_difference": -2.03, "mean_absolute_difference_as_percent_of_the_mean_size": 5.8, "mean_absolute_difference_in_changes_between_members_as_percent_of_their_mean_size": 10.4}, "r²SCAN-D4 against ωB97M-V": {"on_each_member's_sign": {"agree": 17, "disagree": 1}, "on_each_pair's_order": {"agree": 119, "disagree": 14, "too_close_to_tell": 20}, "mean_difference": -11.1, "mean_absolute_difference_as_percent_of_the_mean_size": 17.4, "mean_absolute_difference_in_changes_between_members_as_percent_of_their_mean_size": 21.7}}}, {"quantity": "the enthalpy of the fastest path's highest saddle over the free reactants at 298 K, in kJ/mol", "methods_and_checks": ["Single points in def2-TZVPD in PySCF, on ωB97X-D3(BJ) structures (or in a few cases ωB97X-V's) that the learned potential OrbMol-v2 proposed, with harmonic thermal terms. Each is one reaction of free molecules in the gas, which was listed by rule, and the pair may react faster in another way. Against measurements on small molecules, ωB97M-V missed three of our five marks. Its reaction enthalpies are off by 7 kJ/mol on average (8%) in 27 cases with no transition metal, which passed, and by 20 (24%) in 14 with one, which missed. Its 16 rates of abstraction are off threefold on average, which passed. Its 12 other rates are off twentyfold, and their changes between like cases by 106%, which missed. The worst are its only two of transition metals: Ti(NMe2)4 with NH3 is ten million times too slow, for no known reason, and Fe(CO)4 with H2, which changes spin, 20,000 times too fast. Its 20 activation energies are off by 7 kJ/mol (42%), which missed. In that order CCSD(T), which lacks that Ti case, is off by 6%, 16%, elevenfold, eightfold and 21%. Four more cases have no calculated rate. Nearly all the rates are of silanes and germanes, and none is of Mo, W, Ru, Rh or Ir, nor of an exchange between centres, a silylation, an addition to an oxo or a transfer of O."], "members": [{"member": "Ga(C2H5)3 + Br → Ga(C2H4)(C2H5)2 + HBr", "note": "Its own record has doubts.", "ωB97M-V": 8.0, "PW6B95-D3(BJ)": -8.5, "PBE0-D3(BJ)": -12.4, "r²SCAN-D4": -26.8}, {"member": "Ga(C2H5)3 + Br → Ga(CH3CH)(C2H5)2 + HBr", "note": "Its own record has doubts.", "ωB97M-V": 18.2, "PW6B95-D3(BJ)": 12.6, "PBE0-D3(BJ)": 5.4, "r²SCAN-D4": -8.2}, {"member": "Ga(C2H5)3 + CF3 → Ga(C2H4)(C2H5)2 + CHF3", "ωB97M-V": 15.1, "PW6B95-D3(BJ)": 15.2, "PBE0-D3(BJ)": 11.7, "r²SCAN-D4": 1.5}, {"member": "Ga(C2H5)3 + CF3 → Ga(CH3CH)(C2H5)2 + CHF3", "ωB97M-V": 15.8, "PW6B95-D3(BJ)": 13.8, "PBE0-D3(BJ)": 8.8, "r²SCAN-D4": 1.2}, {"member": "Ga(C2H5)3 + CH3 → Ga(C2H4)(C2H5)2 + CH4", "ωB97M-V": 43.6, "PW6B95-D3(BJ)": 33.2, "PBE0-D3(BJ)": 30.1, "r²SCAN-D4": 28.9}, {"member": "Ga(C2H5)3 + CH3 → Ga(CH3CH)(C2H5)2 + CH4", "ωB97M-V": 38.5, "PW6B95-D3(BJ)": 27.5, "PBE0-D3(BJ)": 22.3, "r²SCAN-D4": 21.7}, {"member": "Ga(C2H5)3 + Cl → Ga(CH3CH)(C2H5)2 + HCl", "note": "Its own record has doubts.", "ωB97M-V": -57.9, "PW6B95-D3(BJ)": -64.5, "PBE0-D3(BJ)": -75.4, "r²SCAN-D4": -92.0}, {"member": "Ga(C2H5)3 + F → Ga(CH3CH)(C2H5)2 + HF", "note": "Its own record has doubts.", "ωB97M-V": -182.9, "PW6B95-D3(BJ)": -187.4, "PBE0-D3(BJ)": -191.2, "r²SCAN-D4": -217.4}, {"member": "Ga(C2H5)3 + H → Ga(C2H4)(C2H5)2 + H2", "ωB97M-V": 18.6, "PW6B95-D3(BJ)": 4.5, "PBE0-D3(BJ)": 2.5, "r²SCAN-D4": -16.7}, {"member": "Ga(C2H5)3 + H → Ga(CH3CH)(C2H5)2 + H2", "ωB97M-V": 19.5, "PW6B95-D3(BJ)": 10.2, "PBE0-D3(BJ)": 5.8, "r²SCAN-D4": -10.7}, {"member": "Ga(C2H5)3 + NH2 → Ga(C2H4)(C2H5)2 + NH3", "note": "Its own record has doubts.", "ωB97M-V": -55.2, "PW6B95-D3(BJ)": -64.9, "PBE0-D3(BJ)": -71.0, "r²SCAN-D4": -80.0}, {"member": "Ga(C2H5)3 + NH2 → Ga(CH3CH)(C2H5)2 + NH3", "note": "Its own record has doubts.", "ωB97M-V": -13.7, "PW6B95-D3(BJ)": -18.3, "PBE0-D3(BJ)": -28.0, "r²SCAN-D4": -37.7}, {"member": "Ga(C2H5)3 + O → Ga(C2H4)(C2H5)2 + OH (O as a triplet)", "note": "Its own record has doubts.", "ωB97M-V": -99.6, "PW6B95-D3(BJ)": -116.0, "PBE0-D3(BJ)": -118.0, "r²SCAN-D4": -162.0}, {"member": "Ga(C2H5)3 + O → Ga(CH3CH)(C2H5)2 + OH (O as a triplet)", "note": "Its own record has doubts.", "ωB97M-V": -93.6, "PW6B95-D3(BJ)": -104.9, "PBE0-D3(BJ)": -110.2, "r²SCAN-D4": -147.4}, {"member": "Ga(C2H5)3 + OH → Ga(C2H4)(C2H5)2 + H2O", "note": "Its own record has doubts.", "ωB97M-V": -117.4, "PW6B95-D3(BJ)": -125.3, "PBE0-D3(BJ)": -129.0, "r²SCAN-D4": -147.3}], "agreement": {"margin": 4.0, "all methods": {"on_each_member's_sign": {"agree": 9, "disagree": 4, "too_close_to_tell": 2}, "on_each_pair's_order": {"agree": 92, "disagree": 2, "too_close_to_tell": 11}}, "PW6B95-D3(BJ) against ωB97M-V": {"on_each_member's_sign": {"agree": 14, "disagree": 1}, "on_each_pair's_order": {"agree": 94, "disagree": 1, "too_close_to_tell": 10}, "mean_difference": -8.65, "mean_absolute_difference_as_percent_of_the_mean_size": 16.3, "mean_absolute_difference_in_changes_between_members_as_percent_of_their_mean_size": 7.6}, "PBE0-D3(BJ) against ωB97M-V": {"on_each_member's_sign": {"agree": 13, "disagree": 1, "too_close_to_tell": 1}, "on_each_pair's_order": {"agree": 94, "disagree": 1, "too_close_to_tell": 10}, "mean_difference": -13.7, "mean_absolute_difference_as_percent_of_the_mean_size": 25.8, "mean_absolute_difference_in_changes_between_members_as_percent_of_their_mean_size": 6.8}, "r²SCAN-D4 against ωB97M-V": {"on_each_member's_sign": {"agree": 9, "disagree": 4, "too_close_to_tell": 2}, "on_each_pair's_order": {"agree": 92, "disagree": 2, "too_close_to_tell": 11}, "mean_difference": -30.0, "mean_absolute_difference_as_percent_of_the_mean_size": 56.4, "mean_absolute_difference_in_changes_between_members_as_percent_of_their_mean_size": 20.3}}}]}